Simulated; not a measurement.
{"material": "Pn-3m Ag₂O(110) on Cmcm InBr(110)", "family": "junctions of semiconductors and insulators", "design": {"substrate": "InBr", "film": "Ag2O", "fit": 1}, "method": "One abrupt interface between two stoichiometric slabs in vacuum, at 0 K, with the film strained to the substrate. Indices are on the axes of each space group's standard setting. Each crystal was relaxed beforehand in r²SCAN+rVV10 in VASP. The learned potential PET-MAD ranked its faces and endings, and with D3 chose the arrangement, and but for magnetic metals and some other magnets set the film's thinning and inner displacements and each slab's far face, which DFT holds as they are. r²SCAN+rVV10 in our DFT code (PAW, 480 eV, dipole correction) relaxed up to 6 Å on each side of the interface, and the same atoms of each slab alone, for up to three pairs of endings. The values are those of the pair with the highest work of separation less the cost of its two cuts, which is the potential's less what the bare slabs gain in DFT. Band edges are those of the unstrained bulk crystals in HSE06, plus any spin–orbit shift from r²SCAN in VASP, lined up by the atoms' potentials in each slab's middle, and followed to the interface along any field there.", "check_against_measurements": {"summary": "The valence offsets were compared with published measurements on 103 pairs, whatever face was measured, and the conduction offsets on 40, many of them derived from measured gaps. They were 0.91 and 0.93 eV off (root mean square). Half of the valence offsets were within 0.38 eV, but 19 missed by over 1 eV, and the worst by 3.9 eV. Sorted afterwards, those with a face that is said to be made neutral by a partly filled plane, or with a warning of a field, did no better than predicting no change, and those with a gap of over 6 eV were about 1.2 eV off. The work and the dipole are unchecked. About a fifth of the library was added after this comparison: most of its magnets, ordered alloys and semimetals, every crystal of over 24 atoms, and those with Pr, Nd or a noble gas.", "properties": {"valence offset": {"bar": "missed, with a mean error in a change of 0.92 eV, against a bar of 0.35 and 1.76 for predicting no change", "least_change_taken_as_resolved": "0.95 eV"}, "conduction offset": {"bar": "missed, with a mean error in a change of 0.70 eV, against a bar of 0.35 and 1.42 for predicting no change", "least_change_taken_as_resolved": "0.95 eV"}}}, "known_limit": "Our DFT code often warns that a k-mesh, which is shifted off Γ, lacks the crystal's symmetry. For 107 bulk crystals with that warning, the HSE06 gaps were within 0.1 eV of VASP's. Its effect on the slabs is untested.", "warnings": ["Nothing tests how far the two crystals would react in time, or whether this interface could be grown. Other faces, endings or oxygen contents can give very different values."], "caution": "Some of these results are doubtful; see the notes after them.", "substrate": {"formula": "InBr", "space_group": "Cmcm", "lattice_lengths_A": [4.499, 12.216, 4.54], "face": "(110)", "cells_in_the_ending": 1, "outer_planes_before_relaxing": "In, Br at 1.0 Å, Br at 2.3 Å", "on_the_relaxed_bare_face": "each element's outermost atom lies at a depth of 0.0 Å for In and 0.8 Å for Br", "hse06_gap_eV": 1.31, "r2scan_rvv10_gap_without_spin_orbit_coupling_eV": 1.1, "spin_orbit_coupling_included": true, "bare_ionisation_energy_eV": 4.65, "bare_electron_affinity_eV": 3.35}, "film": {"formula": "Ag2O", "space_group": "Pn-3m", "lattice_lengths_A": [4.729, 4.729, 4.729], "face": "(110)", "cells_in_the_ending": 1, "outer_planes_before_relaxing": "Ag, Ag₂O₂ at 1.7 Å (the cut goes through a plane of Ag₂, and leaves it partly filled, with Ag)", "on_the_relaxed_bare_face": "each element's outermost atom lies at a depth of 0.0 Å for Ag and 0.7 Å for O", "note": "The lattice lengths are the unstrained crystal's, and the bare levels the strained film's.", "hse06_gap_eV": 1.03, "r2scan_rvv10_gap_without_spin_orbit_coupling_eV": 0.24, "spin_orbit_coupling_included": true, "bare_ionisation_energy_eV": 4.78, "bare_electron_affinity_eV": 3.75}, "fit": "1 cell of Ag₂O(110) on 1 of InBr(110), with [001] along [001], in 29.5 Å² and 66 atoms; the film is strained by −2.7% and −4.0% in the plane and +6.5% along its normal", "values": {"valence_offset_eV": -0.72, "conduction_offset_eV": -1.0, "work_of_separation_J_per_m2": 1.16, "shortest_distance_across_A": 2.18, "interface_dipole_eV": -0.6, "alignment": "staggered (type II), with the lower conduction edge in Ag₂O and the higher valence edge in InBr"}, "standard_errors": {"work_of_separation_J_per_m2": 0.01, "valence_offset_eV": 0.22, "conduction_offset_eV": 0.22, "interface_dipole_eV": 0.43, "shortest_distance_across_A": 0.01}, "definitions": {"valence_offset_eV": "The film's valence edge less the substrate's.", "conduction_offset_eV": "The film's conduction edge less the substrate's.", "work_of_separation_J_per_m2": "The energy to part the interface into two relaxed slabs, with the film still strained.", "shortest_distance_across_A": "The shortest distance between an atom of the substrate and one of the film.", "interface_dipole_eV": "How far joining raises the film's levels against the substrate's, from where a common vacuum level puts them.", "standard_errors": "Rough allowances for tied endings, a field in a slab, charge in r²SCAN's bands or a semimetal's gap on the k-mesh. They aren't statistical, and leave out the method's own error."}, "search": ["the learned potential PET-MAD, with D3's dispersion, relaxed 32 placings of 2 pairs of endings, and has a work of separation of 1.12 J/m² for this one", "InBr ends, before relaxing and in one cell of its face, in In, Br at 1.0 Å, Br at 2.3 Å", "Ag₂O ends, before relaxing and in one cell of its face, in Ag, Ag₂O₂ at 1.7 Å (the cut goes through a plane of Ag₂, and leaves it partly filled, with Ag)"], "other_endings": ["in the same DFT with InBr ending in Br, In at 1.0 Å, In at 1.9 Å, Br at 2.9 Å, which ranks 0.01 J/m² behind: valence offset −0.89 eV, conduction offset −1.17 eV, dipole −1.35 eV and work of separation 1.17 J/m², with a bare ionisation energy of 5.24 eV for InBr and O–In nearest across (its joined cell's furthest atom, of In, moved 2.67 Å; less sure, for charge in r²SCAN's own bands, a rearranged joined cell and a rearranged bare slab)", "another pair of endings ties with the first, in this ranking or in the potential's alone, so its values could have come first"], "bonding": "shortest distance across 2.18 Å (O–In, the film's atom first); contacts within 1.17 times their covalent radii and 0.7 Å of both atoms' shortest: O–In 3.4 per nm² at 2.18 Å, Ag–Br 3.4 per nm² at 2.63 Å, Ag–In 3.4 per nm² at 2.69 Å", "structure": {"cell_A": [[4.54, 0.0, 0.0], [0.0, 6.509, 0.0], [0.0, 0.0, 64.0]], "symbols": "In Br Br In In Br Br In In Br Br In In Br Br In In Br Br In In Br Br In Ag Ag Ag O O Ag Ag Ag Ag O O Ag Ag Ag Ag O O Ag Ag Ag Ag O O Ag Ag Ag Ag O O Ag Ag Ag Ag O O Ag Ag Ag Ag O O Ag", "substrate_atoms": 24, "positions_from_the_learned_potential_A": [[3.4, 2.46, 7.49], [3.4, 6.16, 8.36], [1.13, 2.76, 9.55], [1.15, 6.32, 10.49], [3.41, 4.05, 11.73], [3.4, 1.26, 12.63], [1.14, 4.28, 13.92], [1.14, 1.48, 14.95], [3.4, 5.61, 15.82], [3.4, 2.81, 16.85], [1.14, 5.83, 18.14], [1.14, 3.03, 19.17], [3.4, 0.66, 20.05], [3.4, 4.37, 21.08], [1.14, 0.88, 22.36], [1.14, 4.59, 23.39], [3.4, 2.21, 24.27], [3.4, 5.92, 25.3], [1.15, 2.48, 26.54], [1.18, 6.25, 27.76], [3.45, 3.77, 28.44], [3.38, 1.0, 29.55], [1.22, 3.99, 30.75], [1.18, 1.51, 32.08], [2.2, 5.58, 56.51], [3.75, 3.74, 55.37], [3.77, 0.84, 55.31], [0.19, 5.55, 55.76], [2.33, 2.29, 55.58], [1.34, 2.3, 53.8], [1.07, 5.53, 53.83], [3.52, 0.66, 52.08], [3.52, 3.93, 52.07], [0.24, 2.3, 52.05], [2.24, 5.55, 52.1], [1.29, 5.54, 50.28], [1.29, 2.28, 50.28], [3.56, 3.91, 48.5], [3.56, 0.66, 48.49], [0.26, 5.54, 48.5], [2.31, 2.29, 48.5], [1.29, 2.29, 46.72], [1.29, 5.54, 46.72], [3.56, 0.66, 44.94], [3.56, 3.91, 44.93], [0.26, 2.29, 44.94], [2.31, 5.54, 44.94], [1.29, 5.54, 43.16], [1.29, 2.28, 43.16], [3.56, 3.91, 41.38], [3.56, 0.66, 41.37], [0.26, 5.54, 41.38], [2.31, 2.29, 41.38], [1.29, 2.29, 39.6], [1.29, 5.54, 39.6], [3.59, 0.69, 37.84], [3.59, 3.91, 37.85], [0.33, 2.3, 37.77], [2.35, 5.56, 37.84], [1.08, 5.57, 36.22], [1.03, 2.35, 35.81], [3.18, 3.95, 34.41], [3.17, 0.75, 34.44], [4.39, 5.59, 34.59], [1.92, 2.38, 33.91], [1.27, 5.46, 32.91]], "relaxed_positions_A": [[3.4, 2.46, 7.49], [3.4, 6.16, 8.36], [1.13, 2.76, 9.55], [1.15, 6.32, 10.49], [3.41, 4.05, 11.73], [3.4, 1.26, 12.63], [1.14, 4.28, 13.92], [1.14, 1.48, 14.95], [3.4, 5.61, 15.82], [3.4, 2.81, 16.85], [1.14, 5.83, 18.14], [1.14, 3.03, 19.17], [3.4, 0.66, 20.05], [3.4, 4.37, 21.08], [1.14, 0.88, 22.36], [1.14, 4.59, 23.39], [3.4, 2.21, 24.27], [3.4, 5.92, 25.3], [1.13, 2.45, 26.59], [1.16, 6.22, 27.73], [3.42, 3.78, 28.4], [3.35, 1.02, 29.57], [1.17, 3.98, 30.76], [1.16, 1.53, 32.04], [2.21, 5.58, 56.47], [3.76, 3.75, 55.33], [3.77, 0.85, 55.27], [0.2, 5.55, 55.72], [2.34, 2.29, 55.54], [1.34, 2.31, 53.76], [1.08, 5.54, 53.79], [3.53, 0.67, 52.04], [3.52, 3.94, 52.03], [0.25, 2.3, 52.01], [2.25, 5.56, 52.06], [1.29, 5.55, 50.24], [1.3, 2.29, 50.24], [3.57, 3.92, 48.46], [3.56, 0.67, 48.45], [0.27, 5.55, 48.46], [2.32, 2.29, 48.46], [1.29, 2.3, 46.68], [1.3, 5.55, 46.68], [3.57, 0.66, 44.9], [3.56, 3.92, 44.89], [0.27, 2.3, 44.9], [2.32, 5.55, 44.9], [1.29, 5.55, 43.12], [1.3, 2.29, 43.12], [3.57, 3.92, 41.34], [3.56, 0.67, 41.33], [0.27, 5.55, 41.34], [2.32, 2.29, 41.34], [1.29, 2.3, 39.56], [1.3, 5.55, 39.56], [3.6, 0.69, 37.81], [3.61, 3.9, 37.83], [0.35, 2.29, 37.72], [2.39, 5.55, 37.83], [1.11, 5.55, 36.22], [1.05, 2.35, 35.77], [3.18, 3.96, 34.39], [3.18, 0.74, 34.47], [4.41, 5.58, 34.61], [1.95, 2.39, 33.88], [1.31, 5.49, 32.91]], "largest_force_eV_per_A": 0.04}, "notes_on_the_results": {"warnings": ["Ag₂O's bare levels, and so the dipole, are those of its partly filled plane, and may be far from a real surface's. So may the line-up, where the crystals hardly bond.", "In r²SCAN's narrower gaps the two crystals' bands overlap, so charge that passes between them may make the offsets too small.", "Alone, the slab of Ag₂O has rearranged, moving an atom of Ag by 1.3 Å. Its bare levels are that slab's, and the work is measured against it."]}, "run_times": ["structure search with the learned potential PET-MAD and D3 (66 atoms): 113 s on 16 vCPUs (AMD EPYC).", "r²SCAN+rVV10 potentials and edges of a bulk crystal in our DFT code, 2 runs (4 to 6 atoms): 4 to 7 s each on 16 vCPUs (AMD EPYC).", "HSE06 band edges of a bulk crystal in our DFT code, 2 runs (4 to 6 atoms): 6 to 8 s each on 16 vCPUs (AMD EPYC).", "r²SCAN+rVV10 relaxation of a slab in our DFT code, 5 runs (24 to 66 atoms): 56 to 294 s each on 16 vCPUs (Intel Xeon).", "r²SCAN+rVV10 single point of a slab in our DFT code, 5 runs (24 to 66 atoms): 28 to 319 s each on 16 vCPUs (Intel Xeon)."]}